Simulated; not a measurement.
{"material": "Pm-3m ZrRh₃(100) on Pm-3m Mg₃NF₃(100)", "family": "metals on semiconductors and insulators", "design": {"substrate": "Mg3NF3", "film": "ZrRh3", "fit": 1}, "method": "One abrupt interface between two stoichiometric slabs in vacuum, at 0 K, with the film strained to the substrate. Indices are on the axes of each space group's standard setting. Each crystal was relaxed beforehand in r²SCAN+rVV10 in VASP. The learned potential PET-MAD ranked its faces and endings, and with D3 chose the arrangement, and but for magnetic metals and some other magnets set the film's thinning and inner displacements and each slab's far face, which DFT holds as they are. r²SCAN+rVV10 in our DFT code (PAW, 480 eV, dipole correction) relaxed up to 6 Å on each side of the interface, and the same atoms of each slab alone, for up to three pairs of endings. The values are those of the pair with the highest work of separation less the cost of its two cuts, which is the potential's less what the bare slabs gain in DFT. Band edges are those of the unstrained bulk crystals in HSE06, plus any spin–orbit shift from r²SCAN in VASP, lined up by the atoms' potentials in each slab's middle, and followed to the interface along any field there.", "check_against_measurements": {"summary": "The barriers were compared with published measurements on 249 pairs, whatever face was measured and with a pair's two barriers related by its measured gap, and were 0.45 eV off for electrons and 0.53 for holes (root mean square), with the largest misses on wide gaps. Their differences between two substrates under one metal beat predicting none, though for electrons only narrowly without the gaps of over 5 eV, but those between two metals on one substrate didn't: they were 0.44 eV off against 0.38, though 70% of those measured at 0.2 eV or more had the right sign. The works were compared with those of 62 pairs, mostly from liquid drops on ceramics or glass and then raised by 28% (the median by which the solid metals' calculated surface energies exceed their liquids' measured surface tensions), and were 0.76 J/m² too high on average, most of all on nitrides, SiC and diamond, and their differences were worse than predicting none (1.04 against 0.54 J/m²). The dipole is unchecked. Where two metals' barriers were calculated to differ by 0.65 eV or more, the measured difference was typically a third of that, so a ranking of metals is the calculation's, and may not hold in real contacts. The 25 electron barriers that were calculated at 0.6 eV or less, with 1.5 eV or more for holes, were 0.5 eV too low on average. About a fifth of the library was added after this comparison: most of its magnets, ordered alloys and semimetals, every crystal of over 24 atoms, and those with Pr, Nd or a noble gas. Eleven electron barriers with those metals, seven of them Cr's, were then 0.77 eV off, or 0.43 without Cr on BN, which was 2.2 eV too low. Three more were stopped unfinished.", "properties": {"electron barrier": {"bar": "missed, with an error in a change of substrate of 0.63 eV, against a bar of 0.40 and 1.31 for predicting no change", "least_change_taken_as_resolved": "0.65 eV"}, "hole barrier": {"bar": "missed, with an error in a change of substrate of 0.80 eV, against a bar of 0.40 and 1.71 for predicting no change", "least_change_taken_as_resolved": "0.8 eV"}}, "failed": {"a barrier's change between two metals on one substrate": "an error of 0.44 eV, against a bar of 0.40 and 0.38 for predicting no change", "work of separation": "an error in a change of 1.04 J/m², against a bar of 0.45 and 0.54 for predicting no change"}}, "known_limit": "Against measurements of liquid metals on crystals with a gap, this method's works of separation did worse than predicting no change. They are those of ideal, clean faces, and can be many times the measured ones, above all on diamond, SiC and nitrides.", "warnings": ["Nothing tests how far the two crystals would react in time, or whether this interface could be grown. Other faces, endings or oxygen contents can give very different values."], "caution": "Some of these results are doubtful; see the notes after them.", "substrate": {"formula": "Mg3NF3", "space_group": "Pm-3m", "lattice_lengths_A": [4.181, 4.181, 4.181], "face": "(100)", "cells_in_the_ending": 1, "outer_planes_before_relaxing": "Mg₂NF, MgF₂ at 2.1 Å", "on_the_relaxed_bare_face": "each element's outermost atom lies at a depth of 0.0 Å for F, 0.2 Å for Mg and 0.2 Å for N", "hse06_gap_eV": 5.48, "r2scan_rvv10_gap_without_spin_orbit_coupling_eV": 4.52, "spin_orbit_coupling_included": false, "bare_ionisation_energy_eV": 6.04, "bare_electron_affinity_eV": 0.56}, "film": {"formula": "ZrRh3", "space_group": "Pm-3m", "lattice_lengths_A": [3.922, 3.922, 3.922], "face": "(100)", "cells_in_the_ending": 1, "outer_planes_before_relaxing": "ZrRh, Rh₂ at 2.0 Å", "on_the_relaxed_bare_face": "each element's outermost atom lies at a depth of 0.0 Å for Rh and 0.0 Å for Zr", "note": "The lattice lengths are the unstrained crystal's, and the bare levels the strained film's.", "bare_work_function_eV": 4.66}, "fit": "5 cells of ZrRh₃(100) on 4 of Mg₃NF₃(100), with [02-1] along [010], in 69.9 Å² and 200 atoms; the film is strained by −4.6% and −4.6% in the plane and +4.9% along its normal", "values": {"electron_barrier_eV": 2.14, "hole_barrier_eV": 3.35, "work_of_separation_J_per_m2": 1.51, "shortest_distance_across_A": 2.24, "interface_dipole_eV": 1.97}, "standard_errors": {"work_of_separation_J_per_m2": 0.02, "electron_barrier_eV": 0.33, "hole_barrier_eV": 0.33, "interface_dipole_eV": 0.24, "shortest_distance_across_A": 0.08}, "definitions": {"electron_barrier_eV": "The substrate's conduction edge less the Fermi level.", "hole_barrier_eV": "The Fermi level less the substrate's valence edge.", "work_of_separation_J_per_m2": "The energy to part the interface into two relaxed slabs, with the film still strained.", "shortest_distance_across_A": "The shortest distance between an atom of the substrate and one of the film.", "interface_dipole_eV": "How far joining raises the film's levels against the substrate's, from where a common vacuum level puts them.", "standard_errors": "Rough allowances for tied endings, a field in a slab, charge in r²SCAN's bands or a semimetal's gap on the k-mesh. They aren't statistical, and leave out the method's own error."}, "search": ["the learned potential PET-MAD, with D3's dispersion, relaxed 32 placings of 4 pairs of endings, and has a work of separation of 1.49 J/m² for this one", "Mg₃NF₃ ends, before relaxing and in one cell of its face, in Mg₂NF, MgF₂ at 2.1 Å", "ZrRh₃ ends, before relaxing and in one cell of its face, in ZrRh, Rh₂ at 2.0 Å"], "other_endings": ["in the same DFT with ZrRh₃ ending in Rh₂, ZrRh at 2.0 Å, which ranks 0.04 J/m² behind: electron barrier 2.80 eV, hole barrier 2.68 eV, dipole +1.49 eV and work of separation 1.47 J/m², with a bare work function of 4.84 eV for ZrRh₃ and Rh–N nearest across (its joined cell's furthest atom, of Rh, moved 2.67 Å; less sure, for a rearranged joined cell)", "in the same DFT with Mg₃NF₃ ending in MgF₂, Mg₂NF at 2.1 Å, which ranks 0.77 J/m² behind: electron barrier 2.68 eV, hole barrier 2.80 eV, dipole +2.15 eV and work of separation 0.74 J/m², with a bare ionisation energy of 5.32 eV for Mg₃NF₃ and Zr–F nearest across (its joined cell's furthest atom, of F, moved 0.50 Å)", "another pair of endings ties with the first, in this ranking or in the potential's alone, so its values could have come first"], "bonding": "shortest distance across 2.24 Å (Zr–N, the film's atom first); contacts within 1.17 times their covalent radii and 0.7 Å of both atoms' shortest: Zr–N 5.7 per nm² at 2.24–2.25 Å, Rh–Mg 5.7 per nm² at 2.83–2.85 Å", "structure": {"cell_A": [[8.362, 0.0, 0.0], [0.0, 8.362, 0.0], [0.0, 0.0, 44.8]], "symbols": "Mg F F Mg Mg N F Mg F F Mg Mg N F Mg F F Mg Mg N F Mg F F Mg Mg N F Mg F F Mg Mg N F Mg F F Mg Mg N F Mg F F Mg Mg N F Mg F F Mg Mg N F Mg F F Mg Mg N F Mg F F Mg Mg N F Mg F F Mg Mg N F Mg F F Mg Mg N F Mg F F Mg Mg N F Mg F F Mg Mg N F Mg F F Mg Mg N F Mg F F Mg Mg N F Mg F F Mg Mg N F Mg F F Mg Mg N F Mg F F Mg Mg N F Mg F F Mg Mg N F Rh Rh Zr Rh Rh Rh Zr Rh Rh Rh Zr Rh Rh Rh Zr Rh Rh Rh Zr Rh Rh Rh Zr Rh Rh Rh Zr Rh Rh Rh Zr Rh Rh Rh Zr Rh Rh Rh Zr Rh Rh Rh Zr Rh Rh Rh Zr Rh Rh Rh Zr Rh Rh Rh Zr Rh Rh Rh Zr Rh", "substrate_atoms": 140, "positions_from_the_learned_potential_A": [[2.09, 2.09, 6.61], [2.08, 8.36, 6.54], [8.36, 2.09, 6.54], [8.36, 2.09, 8.63], [2.09, 8.36, 8.63], [2.09, 2.09, 8.66], [8.36, 8.36, 8.67], [2.09, 2.09, 10.75], [2.09, 8.36, 10.75], [8.36, 2.09, 10.75], [0.0, 2.09, 12.85], [2.09, 0.0, 12.85], [2.09, 2.09, 12.85], [0.0, 0.0, 12.85], [2.09, 2.09, 14.94], [2.09, 0.0, 14.94], [0.0, 2.09, 14.94], [0.0, 2.09, 17.03], [2.09, 0.0, 17.03], [2.09, 2.09, 17.03], [0.0, 0.0, 17.03], [2.09, 2.09, 19.12], [2.09, 0.0, 19.12], [0.0, 2.09, 19.12], [8.36, 2.09, 21.22], [2.09, 0.01, 21.21], [2.09, 2.1, 21.23], [8.36, 0.0, 21.23], [2.12, 2.13, 23.31], [2.11, 0.03, 23.32], [8.34, 2.11, 23.29], [8.32, 2.04, 25.32], [1.99, 0.07, 25.44], [2.0, 2.2, 25.49], [0.01, 8.35, 24.91], [2.09, 6.27, 6.61], [2.08, 4.18, 6.54], [8.36, 6.27, 6.54], [8.36, 6.27, 8.63], [2.09, 4.18, 8.63], [2.09, 6.27, 8.66], [8.36, 4.18, 8.67], [2.09, 6.27, 10.75], [2.09, 4.18, 10.75], [8.36, 6.27, 10.75], [0.0, 6.27, 12.85], [2.09, 4.18, 12.85], [2.09, 6.27, 12.85], [0.0, 4.18, 12.85], [2.09, 6.27, 14.94], [2.09, 4.18, 14.94], [0.0, 6.27, 14.94], [0.0, 6.27, 17.03], [2.09, 4.18, 17.03], [2.09, 6.27, 17.03], [0.0, 4.18, 17.03], [2.09, 6.27, 19.12], [2.09, 4.18, 19.12], [0.0, 6.27, 19.12], [0.01, 6.27, 21.21], [2.1, 4.19, 21.2], [2.1, 6.28, 21.22], [0.0, 4.18, 21.24], [2.17, 6.32, 23.29], [2.18, 4.22, 23.33], [0.02, 6.26, 23.27], [0.06, 6.33, 25.29], [2.04, 4.27, 25.38], [2.13, 6.32, 25.49], [0.01, 4.22, 24.99], [6.27, 2.09, 6.61], [6.27, 8.36, 6.54], [4.18, 2.09, 6.54], [4.18, 2.09, 8.63], [6.27, 8.36, 8.63], [6.27, 2.09, 8.66], [4.18, 8.36, 8.67], [6.27, 2.09, 10.75], [6.27, 8.36, 10.75], [4.18, 2.09, 10.75], [4.18, 2.09, 12.85], [6.27, 0.0, 12.85], [6.27, 2.09, 12.85], [4.18, 0.0, 12.85], [6.27, 2.09, 14.94], [6.27, 0.0, 14.94], [4.18, 2.09, 14.94], [4.18, 2.09, 17.03], [6.27, 0.0, 17.03], [6.27, 2.09, 17.03], [4.18, 0.0, 17.03], [6.27, 2.09, 19.12], [6.27, 0.0, 19.12], [4.18, 2.09, 19.12], [4.18, 2.09, 21.2], [6.27, 8.36, 21.21], [6.26, 2.09, 21.22], [4.18, 0.0, 21.23], [6.2, 2.11, 23.31], [6.21, 8.33, 23.26], [4.16, 2.16, 23.4], [4.15, 2.04, 25.61], [6.25, 8.27, 25.25], [6.28, 1.94, 25.51], [4.1, 0.01, 25.11], [6.27, 6.27, 6.61], [6.27, 4.18, 6.54], [4.18, 6.27, 6.54], [4.18, 6.27, 8.63], [6.27, 4.18, 8.63], [6.27, 6.27, 8.66], [4.18, 4.18, 8.67], [6.27, 6.27, 10.75], [6.27, 4.18, 10.75], [4.18, 6.27, 10.75], [4.18, 6.27, 12.85], [6.27, 4.18, 12.85], [6.27, 6.27, 12.85], [4.18, 4.18, 12.85], [6.27, 6.27, 14.94], [6.27, 4.18, 14.94], [4.18, 6.27, 14.94], [4.18, 6.27, 17.03], [6.27, 4.18, 17.03], [6.27, 6.27, 17.03], [4.18, 4.18, 17.03], [6.27, 6.27, 19.12], [6.27, 4.18, 19.12], [4.18, 6.27, 19.12], [4.19, 6.27, 21.19], [6.27, 4.17, 21.19], [6.27, 6.25, 21.21], [4.18, 4.18, 21.21], [6.26, 6.18, 23.29], [6.22, 4.15, 23.38], [4.21, 6.22, 23.36], [4.22, 6.31, 25.52], [6.44, 4.16, 25.6], [6.35, 6.26, 25.49], [4.35, 4.21, 25.64], [0.52, 4.39, 38.26], [6.37, 5.22, 38.26], [8.04, 6.06, 36.29], [7.2, 3.55, 36.29], [0.51, 4.39, 34.25], [6.37, 5.22, 34.25], [8.03, 6.06, 32.21], [7.21, 3.56, 32.21], [0.55, 4.38, 30.21], [6.35, 5.26, 30.16], [7.88, 6.15, 28.25], [7.45, 3.63, 28.2], [2.19, 1.04, 38.26], [8.04, 1.88, 38.26], [1.35, 2.72, 36.29], [0.51, 0.21, 36.29], [2.19, 1.04, 34.25], [8.04, 1.88, 34.25], [1.36, 2.71, 32.24], [0.51, 0.21, 32.22], [2.17, 1.01, 30.16], [8.08, 1.89, 30.19], [1.63, 2.46, 27.72], [0.43, 0.24, 28.15], [5.53, 2.71, 38.26], [3.03, 3.55, 38.26], [4.69, 4.39, 36.29], [3.86, 1.88, 36.29], [5.53, 2.71, 34.25], [3.02, 3.55, 34.25], [4.69, 4.37, 32.2], [3.86, 1.87, 32.18], [5.6, 2.72, 30.14], [3.0, 3.53, 30.08], [4.67, 4.39, 28.2], [3.97, 1.75, 28.29], [7.21, 7.73, 38.26], [4.7, 0.2, 38.26], [6.37, 1.04, 36.29], [5.53, 6.9, 36.29], [7.2, 7.73, 34.25], [4.7, 0.21, 34.25], [6.37, 1.06, 32.25], [5.52, 6.88, 32.21], [7.16, 7.81, 30.17], [4.72, 0.16, 30.18], [6.43, 1.42, 27.72], [5.51, 7.14, 27.9], [3.86, 6.06, 38.26], [1.35, 6.89, 38.26], [3.02, 7.73, 36.29], [2.19, 5.22, 36.29], [3.86, 6.06, 34.25], [1.35, 6.9, 34.25], [3.02, 7.74, 32.21], [2.2, 5.22, 32.2], [3.83, 6.04, 30.11], [1.31, 6.89, 30.18], [2.93, 7.6, 28.22], [1.97, 5.1, 28.0]], "relaxed_positions_A": [[2.09, 2.09, 6.61], [2.08, 8.36, 6.54], [8.36, 2.09, 6.54], [8.36, 2.09, 8.63], [2.09, 8.36, 8.63], [2.09, 2.09, 8.66], [8.36, 8.36, 8.67], [2.09, 2.09, 10.75], [2.09, 8.36, 10.75], [8.36, 2.09, 10.75], [0.0, 2.09, 12.85], [2.09, 0.0, 12.85], [2.09, 2.09, 12.85], [0.0, 0.0, 12.85], [2.09, 2.09, 14.94], [2.09, 0.0, 14.94], [0.0, 2.09, 14.94], [0.0, 2.09, 17.03], [2.09, 0.0, 17.03], [2.09, 2.09, 17.03], [0.0, 0.0, 17.03], [2.09, 2.09, 19.12], [2.09, 0.0, 19.12], [0.0, 2.09, 19.12], [8.35, 2.09, 21.23], [2.09, 0.01, 21.23], [2.09, 2.11, 21.22], [8.36, 0.0, 21.22], [2.12, 2.2, 23.32], [2.16, 0.03, 23.27], [8.33, 2.16, 23.27], [8.3, 2.05, 25.27], [2.05, 0.07, 25.26], [1.99, 2.12, 25.5], [0.0, 8.36, 24.79], [2.09, 6.27, 6.61], [2.08, 4.18, 6.54], [8.36, 6.27, 6.54], [8.36, 6.27, 8.63], [2.09, 4.18, 8.63], [2.09, 6.27, 8.66], [8.36, 4.18, 8.67], [2.09, 6.27, 10.75], [2.09, 4.18, 10.75], [8.36, 6.27, 10.75], [0.0, 6.27, 12.85], [2.09, 4.18, 12.85], [2.09, 6.27, 12.85], [0.0, 4.18, 12.85], [2.09, 6.27, 14.94], [2.09, 4.18, 14.94], [0.0, 6.27, 14.94], [0.0, 6.27, 17.03], [2.09, 4.18, 17.03], [2.09, 6.27, 17.03], [0.0, 4.18, 17.03], [2.09, 6.27, 19.12], [2.09, 4.18, 19.12], [0.0, 6.27, 19.12], [0.01, 6.27, 21.23], [2.09, 4.19, 21.21], [2.11, 6.28, 21.22], [0.0, 4.18, 21.21], [2.2, 6.25, 23.32], [2.16, 4.22, 23.36], [0.03, 6.21, 23.27], [0.07, 6.32, 25.27], [2.02, 4.25, 25.67], [2.13, 6.38, 25.5], [0.0, 4.18, 25.1], [6.27, 2.09, 6.61], [6.27, 8.36, 6.54], [4.18, 2.09, 6.54], [4.18, 2.09, 8.63], [6.27, 8.36, 8.63], [6.27, 2.09, 8.66], [4.18, 8.36, 8.67], [6.27, 2.09, 10.75], [6.27, 8.36, 10.75], [4.18, 2.09, 10.75], [4.18, 2.09, 12.85], [6.27, 0.0, 12.85], [6.27, 2.09, 12.85], [4.18, 0.0, 12.85], [6.27, 2.09, 14.94], [6.27, 0.0, 14.94], [4.18, 2.09, 14.94], [4.18, 2.09, 17.03], [6.27, 0.0, 17.03], [6.27, 2.09, 17.03], [4.18, 0.0, 17.03], [6.27, 2.09, 19.12], [6.27, 0.0, 19.12], [4.18, 2.09, 19.12], [4.17, 2.09, 21.21], [6.27, 8.35, 21.23], [6.26, 2.09, 21.22], [4.18, 0.0, 21.21], [6.17, 2.12, 23.32], [6.21, 8.33, 23.27], [4.15, 2.16, 23.36], [4.12, 2.01, 25.68], [6.32, 8.3, 25.27], [6.24, 1.99, 25.51], [4.18, 0.0, 25.1], [6.27, 6.27, 6.61], [6.27, 4.18, 6.54], [4.18, 6.27, 6.54], [4.18, 6.27, 8.63], [6.27, 4.18, 8.63], [6.27, 6.27, 8.66], [4.18, 4.18, 8.67], [6.27, 6.27, 10.75], [6.27, 4.18, 10.75], [4.18, 6.27, 10.75], [4.18, 6.27, 12.85], [6.27, 4.18, 12.85], [6.27, 6.27, 12.85], [4.18, 4.18, 12.85], [6.27, 6.27, 14.94], [6.27, 4.18, 14.94], [4.18, 6.27, 14.94], [4.18, 6.27, 17.03], [6.27, 4.18, 17.03], [6.27, 6.27, 17.03], [4.18, 4.18, 17.03], [6.27, 6.27, 19.12], [6.27, 4.18, 19.12], [4.18, 6.27, 19.12], [4.19, 6.27, 21.21], [6.27, 4.17, 21.21], [6.28, 6.26, 21.22], [4.18, 4.18, 21.2], [6.25, 6.17, 23.32], [6.21, 4.15, 23.37], [4.22, 6.21, 23.37], [4.26, 6.35, 25.66], [6.36, 4.11, 25.67], [6.38, 6.24, 25.5], [4.19, 4.19, 25.65], [0.05, 4.2, 38.53], [5.9, 5.04, 38.53], [7.57, 5.88, 36.55], [6.73, 3.37, 36.55], [0.04, 4.2, 34.51], [5.9, 5.04, 34.51], [7.52, 5.92, 32.48], [6.74, 3.39, 32.5], [0.03, 4.19, 30.63], [5.89, 5.33, 30.29], [6.77, 6.32, 27.7], [7.1, 3.81, 28.4], [1.72, 0.86, 38.53], [7.57, 1.69, 38.53], [0.88, 2.53, 36.55], [0.04, 0.02, 36.55], [1.72, 0.86, 34.51], [7.57, 1.69, 34.51], [0.93, 2.48, 32.48], [0.05, 0.02, 32.39], [1.8, 0.4, 30.15], [8.0, 1.77, 30.16], [1.6, 2.05, 27.71], [0.01, -0.0, 28.09], [5.06, 2.53, 38.53], [2.56, 3.36, 38.53], [4.22, 4.2, 36.55], [3.39, 1.69, 36.55], [5.06, 2.53, 34.51], [2.55, 3.37, 34.51], [4.22, 4.21, 32.24], [3.41, 1.68, 32.5], [5.35, 2.54, 30.29], [2.55, 3.06, 30.29], [4.2, 4.2, 28.53], [3.82, 1.33, 28.41], [6.74, 7.55, 38.53], [4.23, 0.02, 38.53], [5.9, 0.86, 36.55], [5.06, 6.71, 36.55], [6.73, 7.55, 34.51], [4.23, 0.02, 34.51], [5.95, 0.91, 32.48], [5.04, 6.73, 32.49], [6.64, 7.97, 30.17], [4.22, 0.03, 30.63], [6.33, 1.6, 27.72], [4.57, 7.1, 28.4], [3.39, 5.88, 38.53], [0.88, 6.71, 38.53], [2.55, 7.55, 36.55], [1.72, 5.04, 36.55], [3.39, 5.88, 34.51], [0.88, 6.71, 34.51], [2.51, 7.5, 32.48], [1.7, 5.02, 32.49], [3.08, 5.88, 30.28], [0.43, 6.61, 30.16], [2.06, 6.77, 27.7], [1.33, 4.56, 28.41]], "largest_force_eV_per_A": 0.068}, "notes_on_the_results": {"warnings": ["In the joined cell, through much of the slab of ZrRh₃, some distances between neighbours have changed by about 0.5 Å beyond any strain, so it may no longer have the structure that is named."]}, "run_times": ["structure search with the learned potential PET-MAD and D3 (200 atoms): 574 s on 16 vCPUs (AMD EPYC).", "r²SCAN+rVV10 potentials and edges of a bulk crystal in our DFT code (7 atoms): 17 s on 16 vCPUs (Intel Xeon).", "HSE06 band edges of a bulk crystal in our DFT code (7 atoms): 4 s on 16 vCPUs (Intel Xeon).", "r²SCAN+rVV10 relaxation of a slab in our DFT code, 7 runs (60 to 200 atoms): 43 to 2,125 s each on 16 vCPUs (Intel Xeon).", "r²SCAN+rVV10 single point of a slab in our DFT code, 7 runs (60 to 200 atoms): 47 to 647 s each on 16 vCPUs (AMD EPYC, Intel Xeon)."]}